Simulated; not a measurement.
{"formula": "BaScF5", "space_group": "C2/c", "property": "phonon spectrum", "method": {"name": "harmonic phonons by finite displacements in r²SCAN", "program": "Our DFT code for the forces and phonopy 4.13 for the interpolation, with our own scripts for the force constants and sums", "known_error": "In our tests of r²SCAN, 11 of 136 crystals with a measured structure had an imaginary mode, and in 7 crystals whose lowest mode was at 20i to 73i cm⁻¹, VASP's lay within 9 cm⁻¹ of it."}, "notes": ["The force constants are from frozen waves at 6 distinct wavevectors, on a superlattice that is at least 8 Å across.", "The LO–TO splitting is from Born charges and ε∞ found by perturbation theory in our DFT code with r²SCAN.", "The optical frequencies at Γ are without the shift of the longitudinal modes.", "The zone's boundary is listed only where a wave doubles the cell.", "The dispersion's lines are in the reciprocal axes of the conventional cell, and run from Γ up to the wave that doubles the primitive cell. A point with * is interpolated, which is least sure for the lowest branches, and can make a real mode imaginary. At ζ = 0 the longitudinal modes have their shift for that direction. On a superlattice under 10 Å across, a low mode with * can be off by half or more, as one was in our test of HfVGe.", "A negative frequency is an imaginary one.", "Wavevectors q are in the reciprocal axes of the conventional cell. After ≡ comes the shortest equivalent one.", "The remaining notes are on the crystal's structure and ground state.", "The gap of a halide in r²SCAN is typically 25 to 35% too narrow, by our tests."], "caution": "Some of these results are doubtful; see the notes after them.", "structure": {"cell": {"a": 4.478, "b": 15.321, "c": 5.557, "beta": 91.59}, "sites": [["Ba", "4e", 0, 0.1666, 0.25], ["Sc", "4e", 0, 0.4272, 0.25], ["F", "4e", 0, 0.8793, 0.25], ["F", "8f", 0.0099, 0.3236, 0.0133], ["F", "8f", 0.2283, 0.4751, 0.5822]], "relaxed_in": "r²SCAN", "starting_structure": "a guess, made by putting other elements into another crystal's structure, and relaxing or resizing it with learned potentials"}, "values": {"has_imaginary_modes": true, "most_imaginary_frequency_cm-1": -134, "most_imaginary_at": "q = (1, 0, 0) ≡ (0, 1, 0)", "highest_frequency_cm-1": 591, "optical_frequencies_at_gamma_cm-1": [-134, -107, 83, 89, 103, 103, 136, 145, 161, 167, 168, 179, 192, 210, 223, 232, 241, 242, 244, 254, 256, 259, 268, 283, 306, 311, 319, 323, 328, 341, 348, 354, 395, 399, 419, 473, 482, 491, 502], "highest_longitudinal_frequency_at_gamma_cm-1": 591, "frequencies_at_zone_boundary_cm-1": {"q = (1, 0, 0) ≡ (0, 1, 0)": [-134, -105, 40, 55, 59, 71, 95, 98, 108, 144, 144, 157, 170, 175, 177, 192, 216, 226, 229, 238, 239, 243, 254, 259, 268, 274, 287, 297, 317, 320, 320, 336, 346, 354, 364, 388, 400, 452, 473, 491, 495, 589], "q = (0, 0, 1/2)": [-117, -117, 70, 70, 95, 95, 103, 103, 123, 123, 147, 147, 174, 174, 174, 174, 218, 218, 237, 237, 244, 244, 262, 262, 280, 280, 302, 302, 320, 320, 332, 332, 340, 340, 408, 408, 425, 425, 488, 488, 498, 498], "q = (1, 0, 1/2) ≡ (0, 1, 1/2)": [-116, -116, 75, 75, 92, 92, 98, 98, 131, 131, 144, 144, 169, 169, 186, 186, 219, 219, 237, 237, 252, 252, 262, 262, 279, 279, 303, 303, 314, 314, 329, 329, 338, 338, 376, 376, 436, 436, 484, 484, 516, 516], "q = (1/2, 1/2, 1/2)": [32, 41, 69, 82, 100, 103, 115, 117, 148, 150, 157, 162, 182, 183, 189, 190, 207, 208, 219, 219, 237, 240, 260, 266, 290, 293, 297, 306, 316, 321, 344, 344, 355, 360, 375, 380, 428, 435, 460, 465, 484, 486], "q = (1/2, 1/2, 0)": [55, 81, 81, 88, 103, 110, 121, 127, 134, 148, 154, 157, 170, 176, 178, 187, 199, 203, 212, 219, 237, 250, 252, 268, 272, 276, 298, 312, 317, 324, 335, 340, 356, 358, 361, 385, 412, 453, 470, 474, 486, 489]}, "dispersion_cm-1": {"(ζ, 0, 0)": {"ζ = 0": [-134, 0, 0, 0, 54, 83, 103, 103, 120, 136, 156, 161, 167, 168, 192, 205, 223, 232, 239, 242, 244, 254, 256, 259, 268, 269, 290, 306, 319, 321, 323, 328, 348, 349, 354, 395, 419, 473, 479, 482, 491, 502], "ζ = 1/2*": [57, 78, 84, 89, 100, 109, 124, 128, 134, 149, 150, 159, 173, 173, 178, 186, 200, 203, 213, 218, 237, 251, 252, 267, 271, 278, 303, 311, 312, 321, 332, 347, 356, 358, 359, 385, 417, 447, 473, 474, 486, 488], "ζ = 1": [-134, -105, 40, 55, 59, 71, 95, 98, 108, 144, 144, 157, 170, 175, 177, 192, 216, 226, 229, 238, 239, 243, 254, 259, 268, 274, 287, 297, 317, 320, 320, 336, 346, 354, 364, 388, 400, 452, 473, 491, 495, 589]}, "(0, ζ, 0)": {"ζ = 0": [-134, -107, 0, 0, 0, 83, 89, 103, 103, 145, 161, 167, 168, 176, 179, 192, 210, 223, 234, 241, 242, 248, 254, 256, 262, 268, 283, 307, 311, 319, 323, 341, 348, 354, 359, 395, 399, 458, 473, 482, 491, 591], "ζ = 1/2*": [-134, -106, 25, 30, 55, 74, 83, 105, 106, 145, 156, 160, 168, 177, 178, 192, 213, 224, 232, 239, 241, 244, 255, 259, 262, 272, 285, 302, 314, 319, 322, 341, 344, 353, 363, 392, 400, 454, 473, 488, 492, 590], "ζ = 1": [-134, -105, 40, 55, 59, 71, 95, 98, 108, 144, 144, 157, 170, 175, 177, 192, 216, 226, 229, 238, 239, 243, 254, 259, 268, 274, 287, 297, 317, 320, 320, 336, 346, 354, 364, 388, 400, 452, 473, 491, 495, 589]}, "(0, 0, ζ)": {"ζ = 0": [-134, -107, 0, 0, 0, 83, 98, 103, 103, 136, 161, 161, 167, 168, 179, 192, 223, 225, 232, 242, 244, 254, 256, 256, 259, 268, 294, 306, 318, 319, 323, 328, 348, 354, 392, 395, 419, 473, 482, 491, 502, 506], "ζ = 1/4*": [-128, -109, 43, 53, 73, 90, 92, 96, 111, 140, 150, 157, 169, 170, 178, 193, 216, 219, 228, 236, 249, 252, 260, 262, 269, 272, 296, 304, 319, 322, 326, 331, 343, 355, 379, 401, 438, 456, 475, 490, 497, 508], "ζ = 1/2": [-117, -117, 70, 70, 95, 95, 103, 103, 123, 123, 147, 147, 174, 174, 174, 174, 218, 218, 237, 237, 244, 244, 262, 262, 280, 280, 302, 302, 320, 320, 332, 332, 340, 340, 408, 408, 425, 425, 488, 488, 498, 498]}}, "density_of_states": {"bin_width_cm-1": 40, "percent_of_modes": [1, 6, 10, 9, 11, 10, 12, 10, 11, 5, 3, 5, 6, 0, 0], "percent_imaginary": 2.3}, "mean_frequency_cm-1": null, "zero_point_energy_meV_per_atom": null, "vibrational_entropy_J_per_K_mol_atoms": null, "isochoric_heat_capacity_J_per_K_mol_atoms": null}, "ground_state": {"method": "r²SCAN", "program": "our DFT code", "energy_above_hull_meV_per_atom": 32, "magnetic_order": "none"}, "notes_on_the_results": {"notes": ["There are imaginary modes at 4 of the 6 wavevectors that were calculated. The lowest calculated mode is 134i cm⁻¹ at the zone-boundary point q = (1, 0, 0) ≡ (0, 1, 0). It has 62% of its kinetic energy on F and 35% on Sc, and moves the atoms mostly along a. F moves furthest. So the crystal would distort at 0 K, unless zero-point motion prevents it. Heat can make such a structure stable, which harmonic phonons can't show.", "The sums over the modes don't count as values, since they need every mode to be real. With every imaginary mode, which is 2.3% of all, taken as a real one of the same size, the sums over the zone give a mean frequency of 252 cm⁻¹, a zero-point energy of 46.9 meV per atom, and at 298 K an entropy of 25.9 and a heat capacity of 21.6 J/(K·mol of atoms)."]}, "run_times": {"this_property": ["Our DFT code, r²SCAN single point, 101 runs: from 13 s (14 atoms, 48 k-points) to 32 s (28 atoms, 24 k-points) on 4 vCPUs (AMD EPYC), summing to 41 min.", "Our DFT code, r²SCAN DFPT permittivity and Born charges with their ground state (14 atoms, 48 k-points, further k-points of its own for the field's response): 10 s on 16 vCPUs (AMD EPYC).", "phonopy, phonon spectrum and thermal properties from given force constants (14 atoms): 7 s on 4 vCPUs (AMD EPYC).", "phonopy, phonon density of states from given force constants (14 atoms): 4 s on 4 vCPUs (AMD EPYC).", "phonopy, phonon dispersion from given force constants (14 atoms): 2 s on 4 vCPUs (AMD EPYC).", "Together these used 2.8 vCPU-hours."]}}